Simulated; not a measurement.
{"material": "P6₃/mmc Ru(10-10) on Fm-3m PbS(100)", "family": "metals on semiconductors and insulators", "design": {"substrate": "PbS", "film": "Ru", "fit": 1}, "method": "One abrupt interface between two stoichiometric slabs in vacuum, at 0 K, with the film strained to the substrate. Indices are on the axes of each space group's standard setting. Each crystal was relaxed beforehand in r²SCAN+rVV10 in VASP. The learned potential PET-MAD ranked its faces and endings, and with D3 chose the arrangement, and but for magnetic metals and some other magnets set the film's thinning and inner displacements and each slab's far face, which DFT holds as they are. r²SCAN+rVV10 in our DFT code (PAW, 480 eV, dipole correction) relaxed up to 6 Å on each side of the interface, and the same atoms of each slab alone, for up to three pairs of endings. The values are those of the pair with the highest work of separation less the cost of its two cuts, which is the potential's less what the bare slabs gain in DFT. Band edges are those of the unstrained bulk crystals in HSE06, plus any spin–orbit shift, lined up by the atoms' potentials in each slab's middle, and followed to the interface along any field there. The spin–orbit shifts of PbS are HSE06's own, on that build. They're how far the whole zone's edges move, against the mean potential, when the coupling is turned on.", "check_against_measurements": {"summary": "The barriers were compared with published measurements on 249 pairs, whatever face was measured and with a pair's two barriers related by its measured gap, and were 0.45 eV off for electrons and 0.53 for holes (root mean square), with the largest misses on wide gaps. Their differences between two substrates under one metal beat predicting none, though for electrons only narrowly without the gaps of over 5 eV, but those between two metals on one substrate didn't: they were 0.44 eV off against 0.38, though 70% of those measured at 0.2 eV or more had the right sign. The works were compared with those of 62 pairs, mostly from liquid drops on ceramics or glass and then raised by 28% (the median by which the solid metals' calculated surface energies exceed their liquids' measured surface tensions), and were 0.76 J/m² too high on average, most of all on nitrides, SiC and diamond, and their differences were worse than predicting none (1.04 against 0.54 J/m²). The dipole is unchecked. Where two metals' barriers were calculated to differ by 0.65 eV or more, the measured difference was typically a third of that, so a ranking of metals is the calculation's, and may not hold in real contacts. The 25 electron barriers that were calculated at 0.6 eV or less, with 1.5 eV or more for holes, were 0.5 eV too low on average. About a fifth of the library was added after this comparison: most of its magnets, ordered alloys and semimetals, every crystal of over 24 atoms, and those with Pr, Nd or a noble gas. Eleven electron barriers with those metals, seven of them Cr's, were then 0.77 eV off, or 0.43 without Cr on BN, which was 2.2 eV too low. Three more were stopped unfinished.", "properties": {"electron barrier": {"bar": "missed, with an error in a change of substrate of 0.63 eV, against a bar of 0.40 and 1.31 for predicting no change", "least_change_taken_as_resolved": "0.65 eV"}, "hole barrier": {"bar": "missed, with an error in a change of substrate of 0.80 eV, against a bar of 0.40 and 1.71 for predicting no change", "least_change_taken_as_resolved": "0.8 eV"}}, "failed": {"a barrier's change between two metals on one substrate": "an error of 0.44 eV, against a bar of 0.40 and 0.38 for predicting no change", "work of separation": "an error in a change of 1.04 J/m², against a bar of 0.45 and 0.54 for predicting no change"}}, "known_limit": "Against measurements of liquid metals on crystals with a gap, this method's works of separation did worse than predicting no change. They are those of ideal, clean faces, and can be many times the measured ones, above all on diamond, SiC and nitrides. Our DFT code often warns that a k-mesh, which is shifted off Γ, lacks the crystal's symmetry. For 107 bulk crystals with that warning, the HSE06 gaps were within 0.1 eV of VASP's. Its effect on the slabs is untested.", "warnings": ["Nothing tests how far the two crystals would react in time, or whether this interface could be grown. Other faces, endings or oxygen contents can give very different values."], "caution": "Some of these results are doubtful; see the notes after them.", "substrate": {"formula": "PbS", "space_group": "Fm-3m", "lattice_lengths_A": [5.944, 5.944, 5.944], "face": "(100)", "cells_in_the_ending": 1, "outer_planes_before_relaxing": "PbS, PbS at 3.0 Å", "on_the_relaxed_bare_face": "each element's outermost atom lies at a depth of 0.0 Å for Pb and 0.0 Å for S", "hse06_gap_eV": 0.3, "r2scan_rvv10_gap_without_spin_orbit_coupling_eV": 0.59, "spin_orbit_coupling_included": true, "bare_ionisation_energy_eV": 4.4, "bare_electron_affinity_eV": 4.1}, "film": {"formula": "Ru", "space_group": "P6_3/mmc", "lattice_lengths_A": [2.699, 2.699, 4.267], "face": "(10-10)", "cells_in_the_ending": 1, "outer_planes_before_relaxing": "Ru, Ru at 0.8 Å, Ru at 2.3 Å", "note": "The lattice lengths are the unstrained crystal's, and the bare levels the strained film's.", "bare_work_function_eV": 4.77}, "fit": "3 cells of Ru(10-10) on 2 of PbS(100), with [0001] along [011], in 35.3 Å² and 62 atoms; the film is strained by +3.8% and −1.5% in the plane and −0.6% along its normal", "values": {"electron_barrier_eV": 0.06, "hole_barrier_eV": 0.24, "work_of_separation_J_per_m2": 2.44, "shortest_distance_across_A": 2.32, "interface_dipole_eV": 0.6}, "standard_errors": {"electron_barrier_eV": 0.2, "hole_barrier_eV": 0.2, "interface_dipole_eV": 0.2}, "definitions": {"electron_barrier_eV": "The substrate's conduction edge less the Fermi level.", "hole_barrier_eV": "The Fermi level less the substrate's valence edge.", "work_of_separation_J_per_m2": "The energy to part the interface into two relaxed slabs, with the film still strained.", "shortest_distance_across_A": "The shortest distance between an atom of the substrate and one of the film.", "interface_dipole_eV": "How far joining raises the film's levels against the substrate's, from where a common vacuum level puts them.", "standard_errors": "Rough allowances for tied endings, a field in a slab, charge in r²SCAN's bands or a semimetal's gap on the k-mesh. They aren't statistical, and leave out the method's own error."}, "search": ["the learned potential PET-MAD, with D3's dispersion, relaxed 32 placings, and has a work of separation of 2.35 J/m² for this one", "PbS ends, before relaxing and in one cell of its face, in PbS, PbS at 3.0 Å", "Ru ends, before relaxing and in one cell of its face, in Ru, Ru at 0.8 Å, Ru at 2.3 Å"], "other_endings": [], "bonding": "shortest distance across 2.32 Å (Ru–S, the film's atom first); contacts within 1.17 times their covalent radii and 0.7 Å of both atoms' shortest: Ru–S 8.5 per nm² at 2.32–2.36 Å, Ru–Pb 5.7 per nm² at 2.96 Å", "structure": {"cell_A": [[4.203, 0.0, 0.0], [0.0, 8.407, 0.0], [0.0, 0.0, 46.08]], "symbols": "Pb S Pb S Pb S Pb S Pb S Pb S Pb S Pb S Pb S Pb S Pb S Pb S Pb S Pb S Pb S Pb S Ru Ru Ru Ru Ru Ru Ru Ru Ru Ru Ru Ru Ru Ru Ru Ru Ru Ru Ru Ru Ru Ru Ru Ru Ru Ru Ru Ru Ru Ru", "substrate_atoms": 32, "positions_from_the_learned_potential_A": [[2.11, 2.1, 6.54], [0.01, 0.01, 6.59], [0.0, 8.4, 9.37], [2.11, 2.1, 9.32], [2.1, 2.1, 12.47], [0.0, 0.0, 12.47], [0.0, 0.0, 15.45], [2.1, 2.1, 15.45], [2.1, 2.1, 18.42], [0.0, 0.0, 18.42], [0.0, 0.0, 21.39], [2.1, 2.1, 21.39], [2.1, 2.11, 24.3], [0.01, 8.4, 24.23], [0.06, 0.09, 27.58], [2.16, 2.13, 27.28], [2.11, 6.31, 6.54], [0.01, 4.21, 6.59], [0.0, 4.2, 9.37], [2.11, 6.3, 9.32], [2.1, 6.3, 12.47], [0.0, 4.2, 12.47], [0.0, 4.2, 15.45], [2.1, 6.3, 15.45], [2.1, 6.3, 18.42], [0.0, 4.2, 18.42], [0.0, 4.2, 21.39], [2.1, 6.3, 21.39], [2.1, 6.31, 24.32], [0.01, 4.22, 24.22], [0.06, 4.15, 27.58], [2.15, 6.32, 27.75], [0.09, 6.32, 39.54], [2.2, 4.92, 38.89], [0.1, 4.92, 37.36], [2.2, 3.52, 36.61], [0.1, 6.33, 35.02], [2.2, 4.92, 34.28], [0.1, 4.91, 32.7], [2.2, 3.5, 31.95], [0.09, 6.32, 30.47], [2.2, 4.97, 29.72], [0.09, 0.72, 39.54], [2.2, 7.72, 38.89], [0.1, 7.72, 37.36], [2.2, 6.32, 36.61], [0.1, 0.72, 35.02], [2.2, 7.73, 34.28], [0.1, 7.74, 32.7], [2.2, 6.32, 31.98], [0.09, 0.73, 30.44], [2.19, 7.67, 29.72], [0.09, 3.52, 39.54], [2.2, 2.12, 38.89], [0.1, 2.12, 37.36], [2.2, 0.72, 36.61], [0.1, 3.52, 35.02], [2.2, 2.12, 34.3], [0.1, 2.12, 32.72], [2.2, 0.74, 31.96], [0.09, 3.51, 30.44], [2.2, 2.12, 29.63]], "relaxed_positions_A": [[2.11, 2.1, 6.54], [0.01, 0.01, 6.59], [0.0, 8.4, 9.37], [2.11, 2.1, 9.32], [2.1, 2.1, 12.47], [0.0, 0.0, 12.47], [0.0, 0.0, 15.45], [2.1, 2.1, 15.45], [2.1, 2.1, 18.42], [0.0, 0.0, 18.42], [0.0, 0.0, 21.39], [2.1, 2.1, 21.39], [2.11, 2.11, 24.25], [-0.01, 8.4, 24.22], [0.08, 0.06, 27.59], [2.19, 2.12, 27.32], [2.11, 6.31, 6.54], [0.01, 4.21, 6.59], [0.0, 4.2, 9.37], [2.11, 6.3, 9.32], [2.1, 6.3, 12.47], [0.0, 4.2, 12.47], [0.0, 4.2, 15.45], [2.1, 6.3, 15.45], [2.1, 6.3, 18.42], [0.0, 4.2, 18.42], [0.0, 4.2, 21.39], [2.1, 6.3, 21.39], [2.11, 6.31, 24.25], [-0.01, 4.21, 24.22], [0.08, 4.19, 27.59], [2.18, 6.32, 27.81], [0.08, 6.32, 39.56], [2.19, 4.92, 38.92], [0.09, 4.92, 37.38], [2.19, 3.52, 36.63], [0.09, 6.32, 35.04], [2.19, 4.92, 34.31], [0.09, 4.92, 32.72], [2.19, 3.5, 31.98], [0.09, 6.32, 30.5], [2.19, 4.98, 29.75], [0.08, 0.72, 39.56], [2.19, 7.72, 38.92], [0.09, 7.72, 37.38], [2.19, 6.32, 36.63], [0.09, 0.72, 35.04], [2.19, 7.72, 34.31], [0.09, 7.73, 32.72], [2.19, 6.32, 31.99], [0.09, 0.74, 30.47], [2.19, 7.67, 29.75], [0.08, 3.52, 39.56], [2.19, 2.12, 38.92], [0.09, 2.12, 37.38], [2.19, 0.72, 36.63], [0.09, 3.52, 35.04], [2.19, 2.12, 34.31], [0.09, 2.12, 32.73], [2.19, 0.74, 31.98], [0.09, 3.5, 30.47], [2.19, 2.12, 29.64]], "largest_force_eV_per_A": 0.046}, "notes_on_the_results": {"warnings": ["Spin–orbit coupling may close or invert PbS's gap, so its edges may be out by a few tenths of an eV.", "The Fermi level has reached r²SCAN's own valence band, whose carriers hold it back, so the barriers are less sure. The edges are read just behind the relaxed atoms.", "The comparison with measurements had no search of the whole zone, and took every spin–orbit shift from r²SCAN, so it doesn't test how the edges of PbS are found here."]}, "run_times": ["structure search with the learned potential PET-MAD and D3 (62 atoms): 132 s on 16 vCPUs (AMD EPYC).", "r²SCAN+rVV10 potentials and edges of a bulk crystal in our DFT code (2 atoms): 5 s on 16 vCPUs (AMD EPYC).", "HSE06 band edges of a bulk crystal in our DFT code (2 atoms): 8 s on 16 vCPUs (AMD EPYC).", "r²SCAN+rVV10 relaxation of a slab in our DFT code, 3 runs (30 to 62 atoms): 21 to 105 s each on 16 vCPUs (AMD EPYC).", "r²SCAN+rVV10 single point of a slab in our DFT code, 3 runs (30 to 62 atoms): 14 to 106 s each on 16 vCPUs (AMD EPYC).", "HSE06 band edges of PbS, at listed points and over the zone, in our DFT code (2 atoms): 9 s on 16 vCPUs (AMD EPYC).", "HSE06 band edges of PbS over the zone, without and with spin–orbit coupling, each started from r²SCAN, in our DFT code (2 atoms): 54 s on 16 vCPUs (Intel Xeon)."]}